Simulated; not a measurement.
{"title": "Electromigration barriers: the Si vacancy in RhSi", "crystal": {"formula": "RhSi", "structure": "B20", "space group": "P2_13 (198)", "r²SCAN conventional cell's edges in Å, and its angles": [4.683, 4.683, 4.683, 90.0, 90.0, 90.0]}, "method": "Plane-wave PAW DFT in our DFT code, in a periodic cell of 128 sites, at the perfect crystal's lattice at 0 K, with no spin–orbit coupling or zero-point energy. The learned potential PET-MAD proposed the starting structures, and gives none of the values. Structures and vibrations are r²SCAN's, without spin, with 0.25 eV of Gaussian smearing and k-points about 0.24 Å⁻¹ apart. Energies are single points on an interpolated mesh that is three times as fine, extrapolated from 0.15 eV of smearing to none, each with a search for lower electronic and magnetic states at 0.34 Å⁻¹. PBEsol and RPBE take those structures, scaled to their own volumes of the crystal. The smooth cutoff's middle is 450 eV in r²SCAN and 360 eV in the others. Each energy is corrected to zero pressure, by r²SCAN's stress and bulk modulus.", "lab_check": "This method missed its lab check. The main method differed from the measured values of 12 energies of vacancies' formation and migration by 12% on average; 5 elements' activation energies of self-diffusion by 3% on average; 5 elements' diffusion coefficients at high temperatures by a factor of 6.9 on average (all too low); 7 tracers' activation energies in compounds by 27% on average (5 too high); and 4 tracers' diffusion coefficients in compounds by a factor of 110 on average (all too low). Those are in Al, Co, Cu, Mo, MoSi2, Ni2Si, Ni3Al, NiAl, TiAl and W, and we found no firm value for Ru, Rh or Ir. Only the compounds' tracers were outside our limits. Compounds were taken as exactly stoichiometric, though a slight excess of one element can move their energies by more than these misses.", "our_tests": "In r²SCAN, in five or six crystals of high symmetry, cells of over twice the size moved 24 single defects' formation energies by 2% on average (0.13 eV at most), and 10 vacancies' barriers by 2% (0.08 eV). One of those cells' 9 searches for an interstitial missed its lowest form, by 0.2 eV. Denser k-points moved such energies by under 1% on average, and prefactors by up to threefold. A second search, on another potential, repeated 20 of 20 defects' barriers, and VASP's single points differed on 13 by under 1% on average (0.04 eV at most). A search can still miss a lower form or route. ", "about": "As this defect travels it carries 1 Si atom the other way. A migration barrier is the highest saddle of the lowest route found on which the defect advances without end, over the lowest form that has the same atoms, which needn't lie on that route. How much it carries depends on its number too, so the activation energy adds its formation energy, with atoms taken from or given to the bulk. That is an effective energy at 300 °C, with the chemical potentials that the bulk's single defects set at the exact composition. Rates are from classical harmonic transition-state theory, with the forms in equilibrium with each other, and are poor for barriers under about 0.15 eV. All methods use r²SCAN's vibrations of all the free atoms, in which any mode under 1.0 THz counts as that, but for a saddle's unstable one. Diffusion is that of a walk on the listed hops. A hop with no prefactor of its own takes that of r²SCAN's limiting one, and a form with no vibrations of its own takes the entropy of r²SCAN's lowest. The walk's count of parallel paths can be threefold off. The temperatures stand for a working chip, an accelerated test and the hottest step in making its wiring, at zero pressure. The current's force isn't calculated here. Lengths are in Å, volumes in Å³, charges in e and moments in μB. Bader charges are rough, and are left out where the program found their basins unstable.", "search": {"about": "The potential tried hops of near atoms of either element into an empty site, and of two in a chain where one alone fell back. The defect had to stay within about 5 Å across, with at most three further misplaced atoms or empty sites. It sought no saddle over 7 eV. r²SCAN screened the likely hops by single points, and refined the lowest routes by climbing-image elastic bands.", "on the potential": {"forms": 16, "elastic bands": 6}, "in r²SCAN": {"single points": 3, "relaxations": 1, "elastic bands": 1}}, "effective formation energy of its lowest form, eV": {"r²SCAN": 1.14, "PBEsol": 1.32, "RPBE": 1.02, "spread": "0.30 eV, or 26% of their mean size"}, "supercell": [[9.3657, 9.3657, 0.0], [9.3657, 0.0, 9.3657], [9.3657, -9.3657, 0.0]], "perfect crystal, in r²SCAN": {"Si": {"mean Bader charge": 0.81, "mean Bader volume": 10.2}, "Rh": {"mean Bader charge": -0.81, "mean Bader volume": 15.41}}, "forms, with energies over each method's lowest": [{"form": 1, "energy, eV": {"r²SCAN": 0.0, "PBEsol": 0.0, "RPBE": 0.0}, "in r²SCAN": {"parts": [{"part": "Si vacancy", "neighbours": {"Rh": "4 at 2.53, 3 at 2.60", "Si": "3 at 2.77, 3 at 2.80"}, "neighbours in the perfect cell": {"Rh": "3 at 2.48, 4 at 2.53", "Si": "6 at 2.90"}, "neighbours' mean Bader charges": {"Rh": -0.79, "Si": 0.75}}], "structure": {"elements, in order": "Si63Rh64", "positions": [[10.9224, -6.3455, 0.8101], [2.9806, 0.7866, 1.6631], [13.3066, -5.4299, 3.9415], [14.79, 6.2842, 3.0874], [6.2724, -1.5964, 0.7429], [7.7693, -3.9474, 1.606], [8.6212, -0.7421, 3.9419], [5.4105, 1.5999, 3.0886], [6.2746, 3.0804, 0.7447], [7.7515, 0.7408, 1.6006], [8.625, 3.9557, 3.9421], [24.1543, 1.5956, 7.7656], [15.6528, -6.2817, 5.4219], [7.7639, 0.7439, 6.2874], [17.996, -5.4278, 8.6302], [14.8049, -3.0657, 3.0857], [15.663, -1.5933, 0.7471], [7.7691, 5.4326, 1.6025], [18.0531, -0.6389, 3.8959], [10.1053, -3.0823, 3.0846], [10.9634, -1.6044, 0.7396], [12.4547, -3.9358, 1.5977], [13.3143, -0.7379, 3.9417], [19.4758, 6.268, 7.7484], [10.966, -1.6072, 5.4207], [12.4494, -3.9594, 6.2729], [13.2973, -0.7424, 8.6423], [10.1036, 1.6035, 3.0795], [10.9664, 3.0822, 0.7272], [12.4492, 0.741, 1.5969], [13.3115, 3.9432, 3.9392], [10.109, 1.6018, 7.7654], [10.9661, 3.086, 5.425], [12.445, 0.7412, 6.29], [13.3005, 3.9357, 8.6387], [10.113, 6.2968, 3.0828], [10.9659, 7.7662, 0.7471], [12.4462, 5.4201, 1.5989], [13.2761, 8.6419, 3.9351], [19.4774, -3.0829, 7.7643], [20.3251, -1.5688, 5.4065], [12.447, 5.4222, 6.2875], [22.6775, -0.7399, 8.6263], [14.7911, -3.0838, 7.7667], [15.6666, -1.5902, 5.4251], [17.133, -3.9309, 6.2792], [17.9889, -0.7389, 8.6284], [14.7894, 1.5982, 3.081], [15.6546, 3.0767, 0.745], [17.2, 0.7847, 1.6625], [18.0525, 3.873, 3.8981], [14.7728, 1.5971, 7.7805], [15.6429, 3.0853, 5.4304], [17.1371, 0.7412, 6.2821], [17.9925, 3.9381, 8.616], [14.7905, 6.2824, 7.7662], [15.6506, 7.7612, 5.4227], [17.1372, 5.4097, 6.2762], [17.9875, 8.6182, 8.6185], [19.4729, 1.5942, 7.7518], [20.2862, 3.0198, 5.3218], [21.7966, 0.7479, 6.2517], [22.6693, 3.9399, 8.6138], [13.3428, -6.304, 1.6296], [12.4739, -7.7246, 3.9769], [11.0285, -5.3298, 3.0155], [10.0398, -8.6873, 0.6468], [8.6515, -1.6278, 1.6317], [7.7419, -3.0585, 3.9765], [6.3114, -0.7123, 3.0543], [5.3916, -3.9783, 0.7067], [8.6554, 3.0518, 1.631], [7.7314, 1.6342, 3.9692], [15.6909, -5.3814, 3.0515], [5.3605, 0.7093, 0.7285], [18.0217, -6.31, 6.3108], [17.0913, -7.7251, 8.6563], [15.6853, -5.3898, 7.733], [14.7743, -8.6675, 5.4065], [18.0194, -1.6354, 1.621], [17.1187, -3.019, 3.9733], [15.6887, -0.7011, 3.0506], [14.7679, -3.962, 0.7143], [13.3379, -1.6273, 1.6305], [12.429, -3.0302, 3.9872], [10.9955, -0.7082, 3.0486], [10.0666, -3.9735, 0.7013], [13.3507, -1.6436, 6.3264], [12.4095, -3.0626, 8.6527], [11.0117, -0.7218, 7.7128], [10.0748, -3.9816, 5.384], [13.3351, 3.0511, 1.6272], [12.4153, 1.6342, 3.9712], [10.9935, 3.9757, 3.0487], [10.0731, 0.7137, 0.7071], [13.3345, 3.0525, 6.3135], [12.4084, 1.6323, 8.6644], [20.3665, -5.4005, 7.7415], [10.0728, 0.7117, 5.3912], [3.972, -1.6494, 1.6369], [12.4308, 6.2986, 3.9849], [20.3672, -0.7668, 3.0415], [10.0758, 5.3822, 0.6986], [22.7034, -1.6304, 6.3134], [21.7898, -3.0594, 8.6568], [20.3748, -0.7235, 7.7499], [19.4443, -3.9699, 5.3953], [18.0269, -1.6302, 6.3321], [17.0969, -3.0502, 8.661], [15.6771, -0.7024, 7.7455], [14.77, -3.9698, 5.3852], [8.6449, -6.3035, 1.6206], [17.0368, 1.6675, 4.0044], [15.6806, 3.9816, 3.0423], [14.7657, 0.7064, 0.7176], [18.0113, 3.0532, 6.3183], [17.0885, 1.6314, 8.6665], [15.6691, 3.9686, 7.7435], [14.7371, 0.6955, 5.4047], [8.6548, -1.6308, 6.3102], [17.1044, 6.3049, 8.6448], [25.0467, -0.7169, 7.7423], [14.7667, 5.3919, 5.3998], [13.3562, -6.3194, 6.313], [21.7855, 1.6285, 8.6527], [20.3635, 3.9543, 7.7021], [19.4317, 0.7057, 5.4493]]}}}], "hops, with energies likewise": [{"hop": 1, "from form": 1, "to form": 1, "moves": ["Si goes 2.67 Å, from Si's site to Si's site"], "saddle, eV": {"r²SCAN": 0.69, "PBEsol": 0.81, "RPBE": 0.68}, "r²SCAN Vineyard prefactor from form 1, THz": 2.3}], "directions": {"in any direction": {"the hops in one period of r²SCAN's route, each in some orientation and sense": [1, 1], "limiting hop": {"r²SCAN": 1, "PBEsol": 1, "RPBE": 1}, "migration barrier, eV": {"r²SCAN": 0.69, "PBEsol": 0.81, "RPBE": 0.68, "spread": "0.14 eV, or 19% of their mean size"}, "activation energy, with its formation, eV": {"r²SCAN": 1.83, "PBEsol": 2.13, "RPBE": 1.7, "spread": "0.43 eV, or 23% of their mean size"}, "r²SCAN migration volume": 3.7, "rates": {"r²SCAN unstable mode, i THz": 2.1, "r²SCAN Vineyard prefactor from form 1, in the fixed cell, THz": 2.3, "prefactor with thermal expansion, as used, THz": 18.0, "log10 of the passages over one such saddle each way, per second, over the number of defects in the lowest form": {"100 °C": {"r²SCAN": 3.9, "PBEsol": 2.3, "RPBE": 4.1, "spread": 1.8}, "300 °C": {"r²SCAN": 7.2, "PBEsol": 6.1, "RPBE": 7.3, "spread": 1.2}, "400 °C": {"r²SCAN": 8.1, "PBEsol": 7.2, "RPBE": 8.2, "spread": 1.0}}}, "log10 of the defect's own diffusion coefficient at 300 °C, in cm²/s": {"r²SCAN": -7.9, "PBEsol": -9.0, "RPBE": -7.8}, "limiting saddle, in r²SCAN": {"moving atoms": [{"element": "Si", "off the straight line": 0.36, "neighbours": {"Rh": "1 at 2.23, 1 at 2.30, 1 at 2.40, 2 at 2.57", "Si": "1 at 2.36"}, "Bader charge": 0.96, "Bader volume": 11.4}], "structure": {"elements, in order": "Si63Rh64", "positions": [[10.9237, -6.221, 0.5907], [1.9193, 1.5234, 2.2636], [13.3387, -5.403, 3.9618], [14.8015, 6.265, 3.0879], [6.2803, -1.5936, 0.7422], [7.7753, -3.9633, 1.6026], [8.6167, -0.7516, 3.9395], [5.3793, 1.5601, 3.041], [6.2384, 3.0473, 0.7559], [7.7517, 0.7389, 1.5964], [8.6129, 3.9536, 3.9323], [24.1538, 1.5874, 7.7696], [15.6465, -6.2819, 5.4163], [7.7546, 0.7378, 6.2759], [17.9781, -5.4239, 8.6114], [14.8048, -3.0729, 3.0846], [15.6603, -1.6076, 0.7547], [7.7654, 5.4302, 1.6065], [18.0437, -0.6422, 3.9087], [10.109, -3.0949, 3.0862], [10.9717, -1.6076, 0.7495], [12.4558, -3.9543, 1.6123], [13.3111, -0.7503, 3.9569], [19.4786, 6.277, 7.7605], [10.9695, -1.6149, 5.4268], [12.4556, -3.9461, 6.2989], [13.263, -0.6936, 8.7276], [10.0957, 1.598, 3.0769], [10.9589, 3.0842, 0.7378], [12.4497, 0.7344, 1.6095], [13.3079, 3.9455, 3.9381], [10.1033, 1.5938, 7.7099], [10.9614, 3.0868, 5.3967], [12.4433, 0.7427, 6.2977], [13.307, 3.8979, 8.6402], [10.1109, 6.3007, 3.0711], [11.0212, 7.8241, 0.7742], [12.4474, 5.4177, 1.5956], [13.2935, 8.6572, 3.893], [19.4704, -3.0704, 7.7585], [20.3346, -1.5714, 5.4129], [12.4572, 5.4284, 6.2762], [22.68, -0.7557, 8.6369], [14.793, -3.0637, 7.7801], [15.6586, -1.5896, 5.4332], [17.1357, -3.9237, 6.2737], [17.9886, -0.7399, 8.6326], [14.7817, 1.5898, 3.0878], [15.6632, 3.0729, 0.7435], [17.1636, 0.7796, 1.6451], [18.0478, 3.8533, 3.9041], [14.7612, 1.5873, 7.7969], [15.6349, 3.0777, 5.4286], [17.14, 0.7399, 6.2811], [17.9863, 3.9365, 8.6274], [14.7814, 6.2666, 7.7684], [15.6508, 7.7521, 5.4154], [17.1354, 5.3985, 6.2728], [17.9581, 8.5784, 8.6006], [19.4718, 1.5883, 7.7627], [20.2861, 3.0426, 5.4113], [21.826, 0.7286, 6.3402], [22.6666, 3.9497, 8.638], [13.2739, -6.3452, 1.6598], [12.4806, -7.6723, 4.139], [11.0322, -5.3998, 3.0337], [9.9777, -8.6866, 0.5724], [8.6566, -1.635, 1.6372], [7.7532, -3.0815, 3.9684], [6.3184, -0.7262, 3.0621], [5.407, -4.0009, 0.694], [8.6511, 3.0532, 1.6347], [7.7081, 1.6329, 3.9605], [15.673, -5.3873, 3.0403], [5.4444, 0.7049, 0.7121], [18.0234, -6.312, 6.2928], [17.0626, -7.7176, 8.6292], [15.7004, -5.3674, 7.7208], [14.7754, -8.6766, 5.4135], [18.0253, -1.6316, 1.6375], [17.1154, -3.0205, 3.9697], [15.681, -0.7096, 3.056], [14.7514, -3.9861, 0.7166], [13.3405, -1.6399, 1.6379], [12.4227, -3.053, 3.9856], [11.0007, -0.7194, 3.0546], [10.0808, -3.9651, 0.7122], [13.3401, -1.6359, 6.3508], [12.4125, -3.0575, 8.6644], [10.9978, -0.7325, 7.7148], [10.0833, -3.9947, 5.3838], [13.3391, 3.0469, 1.6352], [12.4093, 1.6261, 3.9734], [10.9918, 3.9757, 3.0444], [10.0718, 0.7069, 0.719], [13.3384, 3.0658, 6.2909], [12.3881, 1.6292, 8.5966], [20.3547, -5.3671, 7.6913], [10.0612, 0.6972, 5.3767], [4.0132, -1.7129, 1.6634], [12.412, 6.306, 3.9835], [20.4016, -0.7213, 3.0615], [10.0766, 5.3979, 0.7029], [22.7056, -1.6314, 6.3107], [21.7931, -3.0681, 8.6604], [20.3738, -0.7356, 7.7652], [19.436, -3.9631, 5.3795], [18.0277, -1.6281, 6.3254], [17.1085, -3.049, 8.667], [15.692, -0.7018, 7.7397], [14.7721, -3.9529, 5.3925], [8.6683, -6.3179, 1.5993], [17.0251, 1.6565, 4.0051], [15.6812, 3.9691, 3.0409], [14.7646, 0.699, 0.7194], [18.0093, 3.0521, 6.3156], [17.1132, 1.6374, 8.6503], [15.6637, 3.9567, 7.7426], [14.7282, 0.6886, 5.4106], [8.6477, -1.6518, 6.3022], [17.0949, 6.2916, 8.6518], [25.0376, -0.7366, 7.7414], [14.7715, 5.3974, 5.3956], [13.3868, -6.2956, 6.3715], [21.781, 1.6263, 8.6724], [20.3549, 3.9613, 7.7277], [19.4444, 0.6999, 5.4574]]}}}}, "for reference, copper's vacancy, calculated alike": {"migration barrier, eV": {"r²SCAN": 0.81, "PBEsol": 0.82, "RPBE": 0.69}, "activation energy, with its formation, eV": {"r²SCAN": 1.96, "PBEsol": 2.07, "RPBE": 1.68}}, "run_times": ["r²SCAN relaxation of the crystal, and its stresses in each functional, in our DFT code (8 atoms): 77 s on 16 vCPUs (AMD EPYC).", "r²SCAN relaxation in our DFT code, 2 runs (127 to 128 atoms): 17 to 97 s each on 16 vCPUs (AMD EPYC).", "r²SCAN single point, with a search for lower electronic states, in our DFT code, 2 runs (127 to 128 atoms): 478 to 516 s each on 16 vCPUs (AMD EPYC).", "PBEsol single point, with a search for lower electronic states, in our DFT code, 2 runs (127 to 128 atoms): 218 to 344 s each on 16 vCPUs (AMD EPYC, Intel Xeon).", "RPBE single point, with a search for lower electronic states, in our DFT code, 2 runs (127 to 128 atoms): 205 to 242 s each on 16 vCPUs (AMD EPYC, Intel Xeon).", "r²SCAN vibrations in our DFT code, 4 runs (127 to 128 atoms): 20 to 1,041 s each on one H200.", "search for forms and paths on a learned potential (127 atoms): 313 s on 16 vCPUs (AMD EPYC).", "r²SCAN single points on proposed structures in our DFT code (127 atoms): 147 s on 16 vCPUs (AMD EPYC).", "r²SCAN climbing-image elastic band in our DFT code (127 atoms): 31 s on one H200.", "r²SCAN single point, with a search for lower electronic states, in our DFT code (127 atoms): 24 s on one H200.", "PBEsol single point, with a search for lower electronic states, in our DFT code (127 atoms): 18 s on one H200.", "RPBE single point, with a search for lower electronic states, in our DFT code (127 atoms): 16 s on one H200."]}